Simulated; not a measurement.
{"material": "amorphous Al₅₉Si₃₄La₇ oxide", "family": "silicate, aluminate and oxynitride glasses", "design": {"Al": 59, "Mg": 0, "Sr": 0, "La": 7, "Y": 0, "Sc": 0, "Ta": 0, "Ti": 0, "nitrogen": 0}, "nominal_atomic_percent": {"Al": 22.1, "Si": 12.73, "La": 2.62, "O": 62.55}, "method": "One small cell of this glass, which a learned potential quenched from the melt. r²SCAN in the DFT code relaxed the atoms without spin, in a cell whose volume the potential had set, and HSE06 was run on the result. A gap lies between a cell's highest filled and lowest empty levels at Γ, so tail and defect states count. The formation energy is from the elements' crystals and O₂ and N₂ molecules, with no correction. The quench is many orders of magnitude faster than any real melt's, and the glass has no hydrogen or pores, so a deposited film may be denser or lighter. This composition may crystallise or unmix when it is really melted.", "check_against_measurements": "None of these values has been checked against measurements.", "atoms_in_the_cell": {"Al": 18, "La": 2, "O": 50, "Si": 10}, "shows_crystalline_order": false, "formation_energy_ev_per_atom": -3.092, "r2scan_gap_ev": 4.67, "hse06_gap_ev": 5.775, "relaxation": {"converged": true, "steps": 8, "energy_change_ev": -0.097, "largest_force_left_ev_per_angstrom": 0.035}, "structure_from_the_learned_potential": {"cubic_cell_side_angstrom": 10.139, "positions_angstrom": {"Al": [[4.237, 0.559, 6.903], [1.907, 6.439, 1.063], [8.264, 6.285, 5.766], [8.58, 6.541, 1.687], [9.97, 1.852, 3.633], [0.171, 4.425, 1.684], [1.522, 8.746, 9.549], [3.494, 3.718, 1.054], [1.852, 8.595, 5.669], [9.742, 8.3, 6.929], [7.213, 0.417, 6.295], [3.347, 8.31, 3.066], [5.077, 7.003, 0.921], [2.204, 2.789, 3.614], [9.165, 8.986, 4.238], [8.917, 0.12, 8.89], [2.288, 6.325, 7.881], [5.92, 9.971, 4.113]], "La": [[7.081, 2.997, 1.881], [1.136, 1.331, 6.933]], "O": [[8.844, 6.82, 7.463], [3.431, 3.649, 4.429], [2.226, 4.545, 7.728], [4.875, 4.239, 7.715], [0.256, 9.311, 8.44], [3.993, 6.705, 7.728], [2.185, 7.887, 4.186], [0.846, 8.906, 1.016], [7.486, 2.136, 6.313], [3.464, 3.095, 9.613], [6.167, 3.656, 4.397], [5.104, 8.427, 3.705], [0.65, 3.243, 2.902], [2.955, 9.666, 9.359], [9.77, 0.218, 2.961], [1.236, 1.786, 4.705], [8.173, 6.702, 10.117], [5.262, 8.501, 0.115], [2.828, 9.852, 6.361], [9.427, 1.791, 8.49], [4.744, 0.88, 0.579], [3.11, 2.255, 2.14], [7.402, 2.661, 9.879], [0.253, 6.241, 1.613], [1.829, 6.979, 9.507], [7.615, 9.805, 4.641], [8.171, 9.611, 7.415], [9.32, 7.527, 5.195], [5.499, 0.361, 5.716], [8.808, 8.207, 2.484], [4.884, 4.052, 2.182], [8.731, 4.517, 8.547], [3.431, 7.168, 1.715], [2.121, 4.721, 1.336], [4.896, 5.627, 10.006], [5.228, 0.138, 8.252], [8.377, 2.456, 3.947], [6.879, 6.886, 4.933], [0.25, 9.57, 5.659], [6.609, 6.093, 8.061], [3.221, 9.926, 2.551], [3.391, 2.125, 7.19], [6.374, 6.765, 2.187], [5.497, 1.102, 2.982], [4.691, 5.88, 4.034], [8.483, 4.821, 2.172], [8.354, 4.578, 5.614], [8.669, 10.065, 0.467], [1.332, 7.451, 6.915], [9.892, 3.302, 0.409]], "Si": [[4.563, 9.794, 9.624], [4.759, 4.283, 3.828], [8.106, 6.015, 8.685], [7.591, 3.252, 5.18], [9.582, 9.396, 1.602], [5.869, 6.942, 3.745], [8.852, 3.095, 9.347], [3.465, 3.515, 8.074], [4.138, 0.963, 2.051], [5.081, 5.724, 8.368]]}}, "structure_relaxed_by_dft": {"cubic_cell_side_angstrom": 10.139, "positions_angstrom": {"Al": [[4.241, 0.576, 6.938], [1.893, 6.409, 1.035], [8.268, 6.275, 5.778], [8.537, 6.554, 1.668], [9.958, 1.891, 3.623], [0.109, 4.433, 1.694], [1.547, 8.751, 9.547], [3.455, 3.662, 1.069], [1.884, 8.602, 5.65], [9.784, 8.289, 6.927], [7.218, 0.422, 6.304], [3.342, 8.258, 3.049], [5.092, 7.022, 0.886], [2.18, 2.835, 3.656], [9.177, 8.99, 4.243], [8.929, 0.127, 8.895], [2.329, 6.326, 7.865], [5.904, 9.952, 4.141]], "La": [[7.062, 2.998, 1.807], [1.141, 1.333, 6.952]], "O": [[8.896, 6.807, 7.471], [3.441, 3.65, 4.456], [2.25, 4.544, 7.765], [4.892, 4.222, 7.708], [0.274, 9.327, 8.434], [4.033, 6.706, 7.697], [2.18, 7.853, 4.178], [0.852, 8.91, 1.008], [7.518, 2.134, 6.295], [3.487, 3.078, 9.619], [6.16, 3.663, 4.406], [5.091, 8.405, 3.721], [0.631, 3.32, 2.962], [2.966, 9.689, 9.345], [9.787, 0.238, 2.964], [1.21, 1.802, 4.718], [8.147, 6.728, 10.095], [5.261, 8.553, 0.146], [2.844, 9.862, 6.363], [9.444, 1.804, 8.505], [4.721, 0.922, 0.618], [3.056, 2.228, 2.184], [7.327, 2.667, 9.799], [0.224, 6.231, 1.567], [1.853, 6.988, 9.49], [7.614, 9.804, 4.645], [8.179, 9.627, 7.422], [9.329, 7.53, 5.21], [5.507, 0.351, 5.75], [8.83, 8.219, 2.49], [4.859, 4.016, 2.175], [8.799, 4.524, 8.618], [3.433, 7.133, 1.689], [2.089, 4.688, 1.295], [4.985, 5.663, 9.955], [5.248, 0.2, 8.29], [8.35, 2.457, 3.903], [6.891, 6.858, 4.911], [0.272, 9.565, 5.653], [6.667, 6.044, 7.96], [3.189, 9.875, 2.54], [3.366, 2.13, 7.2], [6.385, 6.789, 2.175], [5.439, 1.072, 3.028], [4.683, 5.871, 4.007], [8.432, 4.854, 2.174], [8.375, 4.566, 5.6], [8.677, 10.092, 0.475], [1.367, 7.465, 6.904], [9.739, 3.208, 0.537]], "Si": [[4.558, 9.847, 9.652], [4.76, 4.271, 3.817], [8.128, 6.006, 8.677], [7.591, 3.253, 5.147], [9.596, 9.412, 1.607], [5.874, 6.927, 3.731], [8.815, 3.075, 9.362], [3.486, 3.516, 8.082], [4.094, 0.937, 2.092], [5.129, 5.713, 8.324]]}}, "run_times": ["a learned potential's quench at 7 K/ps in LAMMPS, 4 melts to a run, 4 runs (398 to 403 atoms): 3,246 to 4,123 s each on 4 vCPUs (AMD EPYC).", "a learned potential's quench of 6 small cells in LAMMPS (80 atoms): 194 s on 4 vCPUs (AMD EPYC).", "r²SCAN relaxation, 6 runs (80 to 83 atoms): 24 to 47 s each on 16 vCPUs (Intel Xeon).", "r²SCAN single point, 6 runs (80 to 83 atoms): 7 to 12 s each on 16 vCPUs (Intel Xeon).", "HSE06 single point, 6 runs (80 to 83 atoms): 16 to 21 s each on 16 vCPUs (Intel Xeon)."]}